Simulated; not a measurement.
{"title": "Diffusion of Pd through RhSi, as an interstitial", "series": ["Guests in RhSi, between the sites", "Pd in silicides, between the sites"], "method": "Plane-wave PAW DFT in our DFT code, in a neutral periodic cell of the ideal crystal, of fixed size, at 0 K, with no zero-point energy or spin–orbit coupling. The learned potential PET-OMat-S 1.0 proposed starting structures, and gives none of the values. r²SCAN relaxed them with quicker settings: a 2×2×2 k-mesh, a smearing of 0.2 eV, coarser grids, larger cores for a host's late metals, and plane waves that fade out around 390 eV. r²SCAN's energies are single points at those structures, on a 6×6×5 mesh (interpolated from a coarser one) with that cutoff at 450 eV and a search for lower electronic and magnetic states, and are extrapolated from a smearing of 0.1 eV to none. PBEsol, RPBE and optB86b-vdW gave single points on the coarse mesh, with spin only where r²SCAN has moments and with those structures stretched to each one's own lattice, and take r²SCAN's correction for the mesh.", "search": "The potential found 17 forms and tried 61 paths between them. r²SCAN then made 18 relaxations, screened the saddles that could matter by single points, and made 7 climbing-image elastic bands, from bent starts. No saddle's vibrations were calculated. The search lets the guest push out a host atom that stays near, but adds no other defect to the ideal crystal. This is diffusion through the perfect lattice, while in a real film grain boundaries are often much faster.", "definitions": "The migration barrier is the highest saddle of the lowest path found on which the guest can travel without end, over the defect's lowest form. The highest saddle over the guest's own element is the solution energy plus the barrier. The guest comes from face-centred cubic Pd. A relaxation volume is by how much the defect would swell the crystal at a fixed shape (which the bulk modulus also assumes), and directions are on the conventional cell's three axes.", "known_errors": "Interstitials' barriers in compounds haven't been checked against measurements. In tests, a final mesh 1.6 times as dense moved 9 barriers by 0.01 eV on average (0.4% of their size, and 0.03 eV at most), and 21 vacancies' formation energies by 0.03 eV on average (1.4% of their size, and 0.13 eV at most). Cells of twice the size moved 14 barriers by 0.09 eV on average (3.0% of their size, and 0.39 eV at most), and 12 vacancies' formation energies by 0.07 eV on average (2.3% of their size, and 0.29 eV at most). VASP in our DFT code's place moved 7 barriers by 0.01 eV on average (0.3% of their size, and 0.02 eV at most), and 4 vacancies' formation energies by 0.01 eV on average (0.3% of their size, and 0.02 eV at most). The search can miss a lower path or form. Of 53 routes that a test searched again, twice as hard and with other potentials, 4 ended with a saddle or a resting form over 0.1 eV lower, and 2 with one that much higher, by up to 23% of the barrier. ", "host": {"name": "RhSi", "structure": "MnP type", "space_group": "Pnma (62)", "r²SCAN lattice constants, Å": [5.545, 3.092, 6.376], "r²SCAN bulk modulus, GPa": 218, "supercell": "96 sites, at least 11.26 Å from their images", "formation energy, eV per atom": {"r²SCAN": -0.85, "PBEsol": -0.88, "RPBE": -0.79, "optB86b-vdW": -0.78}, "r²SCAN mean Bader charges, e": {"Rh": -0.81, "Si": 0.81}, "r²SCAN chemical potentials, in eV from the pure elements'": {"Rh-rich": {"Rh": 0.0, "Si": -1.69}, "Si-rich": {"Rh": -1.69, "Si": 0.0}}}, "values": {"migration barrier, eV": {"r²SCAN": 0.61, "PBEsol": 0.59, "RPBE": 0.62, "optB86b-vdW": 0.71}, "solution energy, eV": {"r²SCAN": 2.89, "PBEsol": 2.87, "RPBE": 2.61, "optB86b-vdW": 2.63}, "highest saddle over the guest's own element, eV": {"r²SCAN": 3.5, "PBEsol": 3.46, "RPBE": 3.24, "optB86b-vdW": 3.34}, "directions": "That barrier is for travel along [0 1 0] or any equivalent.", "migration barrier in all three dimensions, eV": {"r²SCAN": 1.77, "PBEsol": 1.82, "RPBE": 1.73, "optB86b-vdW": 1.85}, "with the guest never resting on a host atom's site": {"lowest such form over the lowest of all, eV": {"r²SCAN": 0.19, "PBEsol": 0.16, "RPBE": 0.21, "optB86b-vdW": 0.21}, "migration barrier from that form, eV": {"r²SCAN": 1.54, "PBEsol": 1.62, "RPBE": 1.42, "optB86b-vdW": 1.49}}, "agreement": "r²SCAN, PBEsol, RPBE and optB86b-vdW put the migration barrier from 0.59 to 0.71 eV, a spread of 20% of r²SCAN's value."}, "rates": {"about": "Each is log₁₀ of a rate in s⁻¹, as ν exp(−E/kT) with that functional's energy. ν is 2.4 THz, the frequency in a sine-shaped well of the limiting hop's r²SCAN height, length and mass. That leaves out the entropy and the number of equivalent hops, which can add two or more decades, and an error of 0.1 eV is 0.75 decades at 400 °C.", "one interstitial's passages over the highest saddle": {"100 °C": {"r²SCAN": 4.2, "PBEsol": 4.4, "RPBE": 3.9, "optB86b-vdW": 2.8}, "400 °C": {"r²SCAN": 7.8, "PBEsol": 7.9, "RPBE": 7.7, "optB86b-vdW": 7.1}, "800 °C": {"r²SCAN": 9.5, "PBEsol": 9.6, "RPBE": 9.4, "optB86b-vdW": 9.1}}}, "the lowest form, in r²SCAN": {"form": "The guest is on a site of Rh, 0.42 Å from its centre. An atom of Rh (2.6 Å from the guest) lies off the sites, 2.19 Å from an atom of Si.", "guest's nearest atoms' distances, Å": {"Si": [2.34, 2.38, 2.39, 2.73, 2.75], "Rh": [2.59, 2.74, 2.83, 2.85, 3.03, 3.03]}, "guest's Bader charge, e": -0.61, "guest's Bader volume, Å³": 16.1, "guest's moment, μB": 0.0, "relaxation volume, Å³": 21.9, "atoms around the guest (x y z from it, Å)": "Si -1.75 0.35 1.51; Si -0.97 -1.27 -1.77; Si 1.83 -1.32 0.78; Rh 1.10 1.81 -1.49; Si 1.84 1.90 0.70; Rh 0.04 -1.24 2.44; Si -1.12 1.90 -1.64; Rh 0.08 -2.82 -0.20; Rh -2.71 0.31 -0.82; Rh 0.06 1.91 2.35; Rh 2.92 0.07 -0.81; Si 1.27 0.18 -2.94"}, "the highest saddle, in r²SCAN": {"on a hop in which": "the guest moves 1.67 Å and an atom of Si moves 1.47 Å", "guest's nearest atoms' distances, Å": {"Si": [2.24, 2.28, 2.5, 2.82], "Rh": [2.53, 2.56, 2.65, 2.68]}, "guest's Bader charge, e": -0.76, "guest's Bader volume, Å³": 15.8, "guest's moment, μB": 0.0, "relaxation volume, Å³": 19.6, "atoms around the guest (x y z from it, Å)": "Si 0.30 -0.68 2.12; Si -2.10 0.82 -0.33; Si 0.11 2.46 0.42; Rh -0.97 -0.81 -2.19; Rh 2.00 -0.76 -1.40; Rh 1.89 1.05 1.52; Rh -0.97 1.24 2.17; Si -1.86 -2.10 -0.29; Si 0.80 0.77 -2.85; Rh -0.91 2.29 -1.86; Rh 1.86 2.29 -1.24; Rh 1.82 -2.36 1.41; Rh -0.98 -2.53 1.98"}, "path": {"about": "Energies here are r²SCAN's with the quicker settings, over form A, which is the lowest with the final ones. These hops can be repeated without end, and each round advances the guest by 3.09 Å along [0 1 0] on average.", "forms": {"A": {"energy, eV": 0.0, "form": "The guest is on a site of Rh, 0.42 Å from its centre. An atom of Rh (2.6 Å from the guest) lies off the sites, 2.19 Å from an atom of Si."}, "B": {"energy, eV": 0.19, "form": "The guest lies off the sites, 1.83 Å from the nearest."}, "C": {"energy, eV": 0.19, "form": "The guest lies off the sites, 1.75 Å from the nearest."}, "D": {"energy, eV": 0.42, "form": "The guest is on a site of Si, 0.29 Å from its centre. An atom of Si lies off the sites, 2.22 Å from the guest."}}, "hops": [{"from": "B", "to": "C", "in which": "an atom of Si moves 0.41 Å", "top, eV": 0.19}, {"from": "C", "to": "D", "in which": "the guest moves 1.67 Å and an atom of Si moves 1.47 Å", "top, eV": 0.61}, {"from": "D", "to": "C", "in which": "the guest moves 1.67 Å and an atom of Si moves 1.47 Å", "top, eV": 0.61}, {"from": "C", "to": "B", "in which": "an atom of Si moves 0.41 Å", "top, eV": 0.19}]}, "run_times": ["r²SCAN relaxation of the perfect supercell, in our DFT code (96 atoms): 36 s on 16 vCPUs (AMD EPYC).", "r²SCAN single points at the full cutoff, on the fine mesh with a search for lower electronic states, and on the coarse mesh, in our DFT code, 6 runs (96 to 97 atoms): 27 to 65 s each on one H100.", "single points in PBEsol, RPBE, optB86b-vdW, in our DFT code, 2 runs (96 to 97 atoms): 8 to 32 s each on one H100.", "relaxations of a reference crystal or molecule in each functional, in our DFT code, 8 runs (1 to 8 atoms): 6 to 69 s each on 8 vCPUs (AMD EPYC, Intel Xeon).", "a search for forms and paths with the learned potential PET-OMat-S 1.0, which only proposes structures (97 atoms): 691 s on 8 vCPUs (AMD EPYC).", "a stretch of the search for the lowest path, which is many r²SCAN relaxations and elastic bands, in our DFT code (97 atoms): 151 s on one H100."]}